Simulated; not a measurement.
{"property": "ideal strength in uniaxial strain", "host": "GaSb", "host_structure": "zinc-blende", "load": "uniaxial strain normal to (1 1 0)", "series": ["Ideal strengths of zinc-blende GaSb", "The ideal strength of zinc-blende crystals in uniaxial strain normal to (1 1 0)"], "definition": "The crystal is stretched along z, the normal to (1 1 0), with that plane's lattice held, as in a film on a rigid substrate. Its atoms relax, and its planes may slide. The x axis is along [0 0 1]. The ideal strength is the first peak of the true stress against the engineering strain, along a path that keeps the cell's periodicity and the symmetry that the load leaves. It is an upper bound for a crystal with no defects, and real ones usually fail far below it.", "method": "r²SCAN, PBEsol and RPBE each relaxed the crystal and followed its own path, in VASP 6.6.1 (a patched build), in a cell of 2 atoms with 4,096 k-points and Gaussian smearing of 0.1 eV. All values are from plane waves to 600 eV and the PAW datasets Ga_h and Sb_d_GW. Stresses were corrected for the basis's Pulay stress. An optimiser of ours relaxed whatever the load's symmetry leaves free, until what was left should change the stress by about 1% or 0.02 GPa, though a point, even the peak, can be some 6% high where the crystal is about to give way. The highest point was then nudged, within that symmetry, and relaxed again more tightly. A fall of under 2% or 0.03 GPa isn't counted as a peak. The peak is the highest calculated point, so its strain can be off by half a step, and its stress can be about 2% low. HSE06 is a single point at r²SCAN's peak, on 125 k-points. Its stress is the slope of its energy along that path, with r²SCAN's change to the finer mesh added, so it only estimates its own peak. The runs had no spin, and at the highest stress a start from parallel moments found no lower state. r²SCAN's path was tested near its highest stress, and further back if it was unstable there. The test took the phonons by finite displacements (Phonopy), at the 8 wavevectors of a supercell of 16 atoms with 64 k-points, and long waves in every direction from the elastic constants under that stress. It misses instabilities at other wavevectors, and any that has healed by that strain. Wavevectors are in the conventional cell's reciprocal vectors. Gaps are those on the k-mesh. There is no spin–orbit coupling, zero-point motion or temperature.", "known_errors": "Values of this sort haven't been checked against measurements. In a sample of cases, a finer k-mesh with less smearing moved most peaks by under 1%, but several metals' by up to 7%. Where a curve pauses, the mesh can also decide whether that pause counts as the first peak, and so change the value severalfold. Single points in a second code, our DFT code, on the same structures gave most peak stresses within 2%, and all over 1 GPa within 6%. Where PBEsol's peak was estimated in the same way as HSE06's, as a test, it missed that functional's own by 1% at the median, but by over 10% in a few cases.", "peak_stress_GPa": {"r2SCAN": 11.0, "PBEsol": 10.8, "RPBE": 8.2, "HSE06": 11.3}, "strain_at_the_peak_percent": {"r2SCAN": 24.0, "PBEsol": 27.0, "RPBE": 24.0}, "how_the_path_ends": {"r2SCAN, PBEsol and RPBE": "The stress passes through a smooth peak."}, "earlier_instability": "In r²SCAN no tested phonon or long wave is clearly unstable at a strain of 21.0%, where the stress is 98% of its highest.", "peak_stress_over_modulus_under_this_load_r2SCAN": 0.105, "unstrained_crystal": {"space_group": "F-43m (216)", "conventional_cell_to_which_the_indices_refer": {"r2SCAN": {"a_ang": 6.135}, "PBEsol": {"a_ang": 6.113}, "RPBE": {"a_ang": 6.283}}, "modulus_under_this_load_from_the_elastic_constants_r2SCAN_GPa": 104, "the_same_from_a_parabola_through_the_path's_first_three_points_r2SCAN_GPa": 103, "structure_r2SCAN": {"cell_ang": [[3.068, -2.169, 2.169], [3.068, 2.169, 2.169], [0.0, 0.0, 4.338]], "atoms_ang": ["Ga 0.000 0.000 0.000", "Sb 1.534 0.000 2.169"]}}, "path_r2SCAN": {"columns": ["strain_percent", "stress_GPa", "energy_meV_per_atom", "volume_change_percent", "the_Ga–Sb_bond_that_stretches_most_ang", "gap_eV"], "rows": ["0.0 | 0.01 | 0.0 | 0.0 | 2.657 | 0.38", "1.2 | 1.21 | 1.3 | 1.2 | 2.672 | 0.26", "3.0 | 2.85 | 7.9 | 3.0 | 2.697 | 0.11", "6.0 | 5.2 | 30.0 | 6.0 | 2.74 | 0.05", "9.0 | 7.07 | 63.3 | 9.0 | 2.788 | 0.0", "12.0 | 8.51 | 105.6 | 12.0 | 2.837 | 0.0", "15.0 | 9.56 | 154.5 | 15.0 | 2.888 | 0.0", "18.0 | 10.3 | 208.3 | 18.0 | 2.941 | 0.0", "21.0 | 10.8 | 265.5 | 21.0 | 2.995 | 0.0", "24.0 | 11.0 | 324.3 | 24.0 | 3.056 | 0.0", "27.0 | 10.9 | 383.6 | 27.0 | 3.115 | 0.0", "30.0 | 10.7 | 441.9 | 30.0 | 3.183 | 0.0"]}, "path_PBEsol_strain_percent_and_stress_GPa": "0.0 0.01; 1.2 1.15; 3.0 2.71; 6.0 4.93; 9.0 6.7; 12.0 8.11; 15.0 9.17; 18.0 9.93; 21.0 10.4; 24.0 10.7; 27.0 10.8; 30.0 10.6; 33.0 10.2", "path_RPBE_strain_percent_and_stress_GPa": "0.0 -0.03; 1.2 0.93; 3.0 2.21; 6.0 4.0; 9.0 5.43; 12.0 6.53; 15.0 7.32; 18.0 7.84; 21.0 8.15; 24.0 8.2; 27.0 8.09; 30.0 7.85", "at_the_highest_stress_r2SCAN": {"space_group": "Imm2 (44)", "stresses_xx_yy_zz_yz_xz_xy_GPa_tension_positive": [4.09, 1.62, 11.0, 0.0, 0.0, 0.0], "bonds_in_the_cell_with_their_lengths_unstrained_and_here_ang": ["2 Ga–Sb: 2.66 to 3.06", "2 Ga–Sb: 2.66 to 2.71"], "structure": {"cell_ang": [[3.068, -2.169, 2.69], [3.068, 2.169, 2.69], [0.0, 0.0, 5.379]], "atoms_ang": ["Ga 0.041 0.000 0.000", "Sb 1.492 0.000 2.690"]}}, "gaps_there_on_HSE06's_mesh_eV": {"HSE06": 0.0, "r2SCAN": 0.0}, "run_times": ["r²SCAN relaxation of the crystal, in VASP (2 atoms): 235 s on 16 vCPUs (AMD EPYC).", "r²SCAN relaxations along the path, in VASP, 2 runs (2 atoms): 1,175 to 1,226 s each on 16 vCPUs (AMD EPYC, Intel Xeon).", "r²SCAN single point at the peak, and a trial of moments, in VASP (2 atoms): 1,473 s on 16 vCPUs (AMD EPYC).", "HSE06 single point at the peak, in VASP (2 atoms): 2,617 s on 32 vCPUs (AMD EPYC).", "r²SCAN single point at the peak, in VASP (2 atoms): 33 s on 16 vCPUs (AMD EPYC).", "r²SCAN phonons and stiffness of the unstrained crystal, in VASP (32 atoms): 6,868 s on 32 vCPUs (Intel Xeon).", "r²SCAN phonons and stiffness of the strained crystal, in VASP (16 atoms): 8,370 s on 32 vCPUs (AMD EPYC).", "PBEsol relaxation of the crystal, in VASP (2 atoms): 38 s on 16 vCPUs (AMD EPYC).", "PBEsol relaxations along the path, in VASP (2 atoms): 808 s on 16 vCPUs (AMD EPYC).", "RPBE relaxation of the crystal, in VASP (2 atoms): 53 s on 16 vCPUs (AMD EPYC).", "RPBE relaxations along the path, in VASP, 2 runs (2 atoms): 184 to 1,497 s each on 16 vCPUs (AMD EPYC, Intel Xeon)."]}